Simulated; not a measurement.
{"formula": "LaZn2AlGe", "space_group": "P4/nmm", "property": "Bader charges", "method": {"name": "r²SCAN, with Bader's analysis of the density", "program": "our DFT code", "known_error": "In our tests on over 100 crystals, our DFT code's and VASP's mean charges of an element differed by 0.01 e in the median, and by about 0.3 e at most, in perchlorates, where our DFT code's match a calculation with all the electrons."}, "notes": ["Sites are numbered by element in the order of the structure's list, and are given only where an element's atoms differ by 0.05 e or more.", "A Bader charge is not an oxidation state: in a salt it's usually smaller, and in an alloy it also counts how the atoms share the space.", "Our own script averages the atoms' charges, and gives any maximum of the density on a bond between two like atoms of a non-metal or metalloid to those atoms.", "Electrons between the atoms, as in an electride, count as an atom's unless the density has a maximum there."], "structure": {"origin_choice": 2, "cell": {"a": 4.278, "c": 10.698}, "sites": [["La", "2c", 0.25, 0.25, 0.2474], ["Zn", "2a", 0.75, 0.25, 0], ["Zn", "2c", 0.25, 0.25, 0.6331], ["Al", "2b", 0.75, 0.25, 0.5], ["Ge", "2c", 0.25, 0.25, 0.8649]], "relaxed_in": "r²SCAN", "starting_structure": "a guess, made by putting other elements into another crystal's structure, and relaxing or resizing it with learned potentials"}, "values": {"mean_charges_e": {"La": 1.45, "Zn": -0.61, "Al": 0.74, "Ge": -0.96}, "charges_of_unlike_sites_e": {"Zn1": 0.12, "Zn2": -1.34}, "mean_basin_volumes_Å3": {"La": 22.8, "Zn": 19.0, "Al": 14.3, "Ge": 22.9}}, "ground_state": {"method": "r²SCAN", "program": "our DFT code", "energy_above_hull_meV_per_atom": 0, "magnetic_order": "none"}, "run_times": {"this_property": ["Our DFT code, r²SCAN single point with Bader charges (10 atoms, 432 k-points): 27 s on 4 vCPUs (AMD EPYC)."]}}